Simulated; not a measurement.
{"material": "amorphous Sb₂₅Ge₂₂Se₃₂.₃Te₂₀.₇", "family": "chalcogenide glasses", "design": {"Ge": 22, "As": 0, "Sb": 25, "Si": 0, "Ga": 0, "chalcogens": {"Se": 61, "Te": 39}}, "nominal_atomic_percent": {"Sb": 25, "Ge": 22, "Se": 32.33, "Te": 20.67}, "method": "One small cell of this glass, which a learned potential quenched from the melt. r²SCAN-D3 in the DFT code relaxed the atoms without spin, in a cell whose volume the potential had set, and HSE06 was run on the result. A gap lies between a cell's highest filled and lowest empty levels at Γ. The gap without tail states leaves about four orbitals per hundred atoms out of each band. The formation energy is from the elements' crystals, with no correction. The quench is many orders of magnitude faster than any real melt's, and the glass has no hydrogen or pores, so a deposited film may be denser or lighter. This composition may crystallise or unmix when it is really melted. In tests r²SCAN-D3 lowered the potential's resting cells by 20 to 75 meV/atom, so the potential's structures are approximate.", "check_against_measurements": "None of these values has been checked against measurements.", "atoms_in_the_cell": {"Ge": 17, "Sb": 20, "Se": 26, "Te": 16}, "shows_crystalline_order": false, "formation_energy_ev_per_atom": -0.077, "r2scan_gap_ev": 0.622, "r2scan_gap_without_tail_states_ev": 1.019, "hse06_gap_ev": 0.887, "hse06_gap_without_tail_states_ev": 1.306, "relaxation": {"converged": true, "steps": 14, "energy_change_ev": -3.368, "largest_force_left_ev_per_angstrom": 0.046}, "structure_from_the_learned_potential": {"cubic_cell_side_angstrom": 13.493, "positions_angstrom": {"Ge": [[10.242, 5.45, 9.343], [10.169, 13.267, 5.522], [9.942, 9.956, 4.642], [6.584, 2.369, 2.614], [8.524, 7.868, 7.116], [6.817, 7.47, 13.214], [10.591, 10.56, 10.051], [10.099, 13.301, 11.889], [12.693, 12.488, 5.908], [13.2, 1.014, 12.916], [3.517, 7.191, 1.428], [12.748, 4.754, 12.018], [1.66, 6.445, 4.512], [4.737, 2.028, 13.122], [11.775, 2.969, 7.09], [9.31, 10.211, 0.297], [4.411, 4.993, 2.68]], "Sb": [[13.108, 8.128, 1.533], [2.632, 9.049, 4.738], [6.134, 11.069, 5.012], [6.346, 12.343, 1.11], [11.71, 5.823, 4.333], [2.53, 2.536, 9.987], [6.059, 1.134, 7.529], [4.818, 12.436, 10.572], [1.841, 2.953, 6.278], [2.908, 6.462, 12.319], [8.973, 3.43, 10.566], [0.732, 2.482, 3.576], [2.924, 11.981, 7.11], [9.477, 8.04, 9.925], [5.517, 8.2, 4.755], [6.309, 5.061, 10.414], [12.901, 8.725, 7.623], [8.274, 3.332, 5.636], [12.616, 12.239, 1.895], [6.502, 8.013, 10.574]], "Se": [[9.224, 11.197, 6.559], [6.105, 7.447, 7.205], [12.146, 0.76, 10.832], [7.289, 1.045, 4.456], [7.339, 10.947, 12.641], [5.524, 8.537, 1.457], [5.123, 1.607, 10.072], [4.163, 12.982, 13.141], [0.373, 5.718, 2.517], [12.564, 11.068, 8.775], [11.253, 10.917, 12.448], [2.015, 9.148, 1.764], [9.687, 5.583, 6.99], [3.642, 5.189, 5.001], [3.72, 1.047, 6.224], [8.718, 7.945, 4.538], [3.745, 11.569, 4.153], [2.391, 12.505, 9.702], [5.437, 11.348, 7.534], [0.581, 13.315, 3.904], [0.987, 12.65, 0.102], [5.969, 5.176, 13.03], [6.188, 3.705, 7.181], [9.114, 12.377, 9.774], [0.079, 5.759, 6.186], [11.574, 1.033, 1.172]], "Te": [[12.828, 4.841, 9.395], [12.572, 9.537, 4.843], [2.274, 8.905, 7.616], [3.802, 8.9, 11.246], [9.333, 11.538, 2.611], [3.385, 5.134, 9.43], [10.334, 4.206, 12.912], [0.095, 7.322, 12.268], [7.442, 1.41, 0.279], [9.565, 1.488, 7.67], [3.93, 2.296, 2.349], [9.323, 7.629, 0.531], [11.389, 2.949, 4.268], [1.279, 3.164, 12.834], [0.115, 1.01, 7.574], [7.109, 4.903, 3.065]]}}, "structure_relaxed_by_dft": {"cubic_cell_side_angstrom": 13.493, "positions_angstrom": {"Ge": [[10.389, 5.781, 9.231], [10.673, 12.947, 5.579], [9.9, 9.698, 4.515], [6.682, 2.351, 2.419], [8.494, 8.046, 7.3], [6.49, 7.818, 13.173], [10.575, 10.3, 9.994], [9.916, 13.056, 11.921], [13.105, 12.426, 6.564], [12.944, 1.127, 12.965], [3.168, 7.241, 1.559], [12.599, 4.985, 11.924], [1.978, 6.559, 3.859], [4.846, 2.145, 12.743], [11.649, 3.076, 7.248], [9.314, 10.06, 0.433], [4.577, 4.979, 2.432]], "Sb": [[12.89, 8.314, 1.456], [2.4, 9.216, 4.593], [6.044, 11.068, 5.034], [6.47, 12.513, 1.073], [11.771, 5.957, 4.553], [2.604, 2.248, 11.008], [6.004, 1.115, 7.247], [5.178, 12.367, 10.44], [2.006, 2.99, 6.449], [2.921, 6.352, 12.484], [8.946, 3.928, 10.393], [0.864, 2.517, 3.738], [2.782, 11.81, 7.303], [9.31, 7.926, 10.312], [5.567, 8.205, 4.824], [6.118, 5.216, 10.35], [12.986, 8.575, 7.583], [8.378, 3.214, 5.527], [12.94, 12.415, 2.011], [6.188, 8.174, 10.156]], "Se": [[9.469, 10.985, 6.494], [6.014, 7.405, 7.433], [11.851, 0.766, 10.931], [7.4, 1.067, 4.297], [7.33, 10.857, 12.789], [5.294, 8.452, 1.787], [5.526, 1.388, 9.829], [4.414, 13.082, 12.931], [13.351, 5.841, 2.282], [12.742, 10.877, 8.922], [11.18, 10.794, 12.468], [1.75, 9.379, 1.618], [9.702, 5.828, 6.929], [3.644, 5.023, 4.689], [3.667, 0.965, 6.087], [8.301, 7.94, 4.387], [3.659, 11.566, 4.186], [2.648, 12.227, 9.922], [5.439, 11.211, 7.588], [0.741, 13.449, 4.091], [1.023, 12.94, 0.005], [5.61, 5.406, 12.932], [6.351, 3.7, 7.105], [9.116, 12.152, 9.743], [0.258, 5.805, 6.121], [11.497, 0.978, 1.339]], "Te": [[13.026, 5.113, 9.354], [12.697, 9.328, 4.674], [2.299, 8.826, 7.576], [3.514, 8.79, 11.277], [9.552, 11.554, 2.608], [3.029, 4.617, 9.616], [10.279, 4.247, 12.843], [13.39, 7.46, 12.225], [7.954, 1.302, 0.364], [9.621, 1.209, 7.382], [4.027, 2.252, 1.942], [9.08, 7.526, 0.641], [11.622, 3.046, 4.383], [0.885, 3.381, 13.128], [0.114, 1.312, 7.852], [7.31, 4.815, 2.932]]}}, "run_times": ["a learned potential's quench at 0.5 K/ps in LAMMPS, 4 melts to a run, 4 runs (399 to 401 atoms): 5,613 to 5,815 s each on 4 vCPUs (AMD EPYC).", "a learned potential's quench of 6 small cells in LAMMPS (81 atoms): 195 s on 4 vCPUs (AMD EPYC).", "r²SCAN-D3 relaxation, 6 runs (79 to 81 atoms): 206 to 499 s each on 16 vCPUs (Intel Xeon).", "r²SCAN-D3 single point, 6 runs (79 to 81 atoms): 14 to 32 s each on 16 vCPUs (Intel Xeon).", "HSE06 single point, 6 runs (79 to 81 atoms): 47 to 72 s each on 16 vCPUs (Intel Xeon)."]}